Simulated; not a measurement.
{"film": "amorphous Ga–Zn oxide (Ga:Zn = 1:1)", "defect": "an added O₂ molecule", "series": "O₂ molecules in amorphous Ga–Zn oxide (Ga:Zn = 1:1), from site to site", "method": "Plane-wave PAW DFT in our DFT code, at the one k-point (¼, ¼, ¼) and at the film's own fixed lattice. r²SCAN found the structures, with the middle of a smooth cutoff at 330 eV in the searches and then at 540 eV. HSE06, DD-PBE0 and HISS are single points at those structures, at 510 eV. DD-PBE0 has 1/ε∞ = 0.306 of exact exchange, by the film's calculated ε∞, and HISS is a double range-separated hybrid. An even number of electrons was relaxed without spin, and then tested for a lower magnetic state in r²SCAN, but not in the hybrids. \"HSE06, relaxed\" is no single point, but has each structure converged again in HSE06. At each charge DFT relaxed starting structures about the site. Where a first round of those gave a form of the wanted sort, with an even number of electrons, a learned potential proposed more. The lowest form of that sort was taken, which needn't be the lowest in the cell. Where hops were searched, it then settled, step by step, into any lower minimum that it reaches with its charge kept, either over less than 0.2 eV or, if that minimum is no hop away, by a way no higher than its lowest hop. The film wasn't annealed about it. The two added O stay bonded: as a molecule at 0, a superoxide at −1 and a peroxide at −2. Unlike other even forms, the molecule was relaxed with spin, as a triplet, and has to keep at least 1.4 of its spin of 2 on its own atoms. Two separate added O may lie lower, and so may the charge −4, as two oxide ions. The first starts lay within about 3.5 Å of the chosen O, and were followed wherever they relaxed to. No dispersion correction was added, which would lower a molecule's energy in the film. Its turning and rattling are treated as harmonic vibrations, which is crude in a wide void. A hop moves the defect by over 1.5 Å, or changes which anions are bonded to each other. It keeps its charge all the way, and in r²SCAN has a barrier back of at least 0.15 eV. Ways on which the charge leaves for a band weren't aimed at, and don't count. A hop may only cross the void that it's in, and leaving that can take several times as much, so the lowest doesn't show how mobile it is. It starts beside its cell's widest void, so the barriers to leaving that are probably higher than those between narrower places. Only the triplet's moves to other voids were aimed at, and at most sites only to those in which the molecule has at least 1.6 of its spin. That shuts out narrow voids, and any where it shares its spin with the film's O. A way counts if it keeps 1.4 at every minimum, though it may have less at a saddle. Splitting, or bonding to the film's O as a singlet, may be easier. A hop's barrier is r²SCAN's highest saddle over the start, with no zero-point energy or correction for images. Where it has several, those within 0.1 eV of that one were tested too, and some lower ones, as where its prefactor is large. Its rate adds the waiting time over any of them that lengthens the wait by a quarter or more in some method. An untested one may still be the slowest. A rate is along that one way, and counts no time in any minimum but the start. A hop's end may fall further. A single hop may be undone, so these aren't the activation energies of diffusion. Climbing-image nudged elastic bands (NEBs) ran towards the likeliest neighbouring minima. A saddle was sought at each hump, and any that converged was relaxed down both sides, until saddles, or NEBs with no hump, joined the two ends, or a few rounds had run. The lowest hops found are given, with each sort of end in turn. Rates are from harmonic transition-state theory with quantum modes and no thermal expansion, times Skodje and Truhlar's tunnelling factor for a parabolic barrier. A prefactor is one saddle's rate divided by exp(−barrier/kT), so it includes the zero-point energy, which the barrier leaves out. Every method's rate has r²SCAN's prefactor, in which any other mode within 15 cm⁻¹ of zero counts as 15. The modes are the whole cell's, at the lower cutoff. Structures and charges are r²SCAN's. A way that was still unjoined after a few rounds of NEBs was dropped, unless those put it under every joined hop, in which case more were run. In, Ga and Zn count as bonded to O, F or N within 2.65, 2.35 and 2.5 Å, and to Cl within 0.35 more. Two anions are bonded within 2.1 Å, or 2.3 with Cl. A metal's count of O leaves out an added O₂. Its bond to O is broken or made if it passes that length by 0.15 Å on both sides.", "film's_making": "The film is modelled by 8 cubic, periodic and stoichiometric cells of 162 atoms, with no surface and no hydrogen of their own. A learned potential cooled each from a melt, at 10 K/ps from 1,900 to 700 K, at no pressure. r²SCAN relaxed the cells to zero pressure, though a cube keeps a shear stress of about 1 GPa, and aged them: it put a vacancy (neutral, and +2) or a proton at each O, or a hydride beside each metal atom, relaxed, undid that and relaxed again, and kept any form that was over 0.04 eV lower with no O–O or metal–metal bond. A wider search can still find lower ones. A sputtered or ALD film isn't made so, and its structure may differ.", "known_errors": "At 14 sites of seven such defects in two compositions, r²SCAN's search was repeated with about twice the starts and paths. Two, of F and Cl in an O's place, found lower starts and hadn't ended. Of the others' 14 lowest barriers, eight stayed within 0.05 eV, and six fell, by 3 to 23%, so a lower hop is often missed. Converged again in cells four times as large, in r²SCAN at the lower cutoff, 13 barriers moved by 0.06 eV (root mean square; 4% of their mean), and one of them by about 20%. Another, which moves 26 atoms, didn't converge there. At the same structures, 94 r²SCAN barriers, none of them O₂'s, differed in VASP by 0.05 eV (root mean square; 4% of their mean), and the oxide ion's by 9%. Against the RPA at the same structures, 131 barriers of F, Cl, N₂ and the oxide ion differed by 8% in r²SCAN, 4% in HSE06, 5% in DD-PBE0 and 14% in HISS (root mean squares, over their mean of 1.3 eV). These defects' prefactors weren't tested, and nor was the harmonic approximation.", "lab_check": "We know of no measured barrier or rate that is surely this defect's, so these values are unchecked.", "cell": {"atoms": "Ga36 Zn36 O90", "side_Å": 12.53, "film's_density_g/cm³": 5.17}, "site": "cell 2, site 75, an O that was chosen beside its cell's widest void", "charges": [{"charge": "0", "start": {"it_is": "a triplet O₂ molecule", "bonds": ["O–O at 1.218 Å"], "its_anions": [{"atom": "O", "its_metals_(and_how_many_O_each_has)": "Zn at 2.33 Å (4 O)", "Bader_charge_e": -0.12, "spin": 0.85}, {"atom": "O", "its_metals_(and_how_many_O_each_has)": "none", "Bader_charge_e": -0.05, "spin": 0.9}]}, "other_charges'_lowest_forms,_with_electrons_at_the_conduction_edge": {"−1": {"away_Å": 0.3, "over_this_start,_with_that_move_but_no_barrier_eV": {"r²SCAN": -0.99, "HSE06": -1.4, "DD-PBE0": -1.97, "HISS": -1.99, "HSE06, relaxed": -1.39}}, "−2": {"away_Å": 0.5, "over_this_start,_with_that_move_but_no_barrier_eV": {"r²SCAN": -1.59, "HSE06": -2.22, "DD-PBE0": -3.34, "HISS": -3.26, "HSE06, relaxed": -2.22}}}, "search": "12 relaxations at neighbouring places, 8 NEBs and 8 saddles, some of which may be the same", "hops": [{"hop": "O₂ moves to another place", "its_move_Å": 4.54, "saddles_on_the_way": 3, "film's_change": {"furthest_move": "O by 4.68 Å", "move_over_0.5_Å": "3 O and 1 Zn", "bonds_broken": "2 Zn–O", "bonds_made": "3 Zn–O"}, "saddle": {"its_unstable_mode_moves_most": "O", "bonds": ["O–O at 1.214 Å"], "its_anions": [{"atom": "O", "its_metals_(and_how_many_O_each_has)": "none", "Bader_charge_e": -0.01, "spin": 0.97}, {"atom": "O", "its_metals_(and_how_many_O_each_has)": "Zn at 2.47 Å (4 O)", "Bader_charge_e": -0.11, "spin": 0.87}], "atoms_within_3.5_Å_of_the_moving_O_xyz": "O 0.00 0.00 0.00; O -0.02 1.21 0.09; O 2.45 0.31 -0.57; O -2.22 -0.97 -1.21; O -1.96 0.63 1.78; Zn -0.33 1.15 2.54; Zn 2.15 -1.43 -1.12; Zn -2.90 0.28 0.13; O 0.54 -2.19 -2.04; Ga -1.82 0.34 -2.44; O -0.11 0.27 -3.07; Zn 2.04 1.32 -2.04; O 1.55 0.97 2.60; O -2.36 1.88 -1.42; O 0.99 -2.01 2.69", "imaginary_wavenumber_cm⁻¹": 87}, "end": {"it_is": "a triplet O₂ molecule", "bonds": ["O–O at 1.210 Å"], "its_anions": [{"atom": "O", "its_metals_(and_how_many_O_each_has)": "none", "Bader_charge_e": -0.04, "spin": 0.93}, {"atom": "O", "its_metals_(and_how_many_O_each_has)": "none", "Bader_charge_e": -0.06, "spin": 0.93}]}, "end_over_the_start_eV": {"r²SCAN": 0.43, "HSE06": 0.37, "DD-PBE0": 0.32, "HISS": 0.25, "HSE06, relaxed": 0.39}, "barrier_eV": {"r²SCAN": 0.62, "HSE06": 0.57, "DD-PBE0": 0.52, "HISS": 0.45, "HSE06, relaxed": 0.59}, "barrier's_range_across_methods": {"eV": 0.17, "percent_of_their_mean": 31}, "zero-point_change_eV": 0.03, "rates": {"100 °C": {"prefactor_THz": 2.2, "log10_of_the_rate_per_second": {"r²SCAN": 3.9, "HSE06": 4.6, "DD-PBE0": 5.3, "HISS": 6.2, "HSE06, relaxed": 4.4}, "range_in_decades": 2.3}, "250 °C": {"prefactor_THz": 2.7, "log10_of_the_rate_per_second": {"r²SCAN": 6.4, "HSE06": 6.9, "DD-PBE0": 7.4, "HISS": 8.1, "HSE06, relaxed": 6.8}, "range_in_decades": 1.7}, "400 °C": {"prefactor_THz": 3.0, "log10_of_the_rate_per_second": {"r²SCAN": 7.8, "HSE06": 8.2, "DD-PBE0": 8.6, "HISS": 9.1, "HSE06, relaxed": 8.1}, "range_in_decades": 1.3}}}], "barriers_of_the_other_hops_that_were_found,_in_r²SCAN_at_the_lower_cutoff_eV": [1.8], "notes": ["In r²SCAN, HSE06, DD-PBE0, HISS and relaxed HSE06, another charge's lowest form lies under the top of every hop that was found, so it may sooner change its charge in a film that has free electrons. Doing so in place may take more."]}], "note_on_the_runs": "A run of rough relaxations has up to four, with the time of all and the steps of the longest.", "run_times": ["rough r²SCAN relaxations of a search, in our DFT code, 3 runs (164 atoms): 664 to 870 s each on 8 vCPUs (AMD EPYC, Intel Xeon).", "rough r²SCAN bands, with their saddles and descents, in our DFT code, 8 runs (164 atoms): 894 to 5,048 s each on 8 vCPUs (AMD EPYC, AMD EPYC 9755, Intel Xeon, Intel Xeon 6975P-C).", "r²SCAN saddle search and single point, in our DFT code (164 atoms): 1,075 s on 16 vCPUs (Intel Xeon).", "single points in HSE06, DD-PBE0, HISS, with the search for lower states, in our DFT code, 2 runs (164 atoms): 114 to 182 s each on one H100.", "HSE06 saddle search and single point, in our DFT code (164 atoms): 90 s on one H100.", "r²SCAN relaxation and single point, in our DFT code (164 atoms): 919 s on 16 vCPUs (Intel Xeon).", "HSE06 relaxation and single point, in our DFT code (164 atoms): 52 s on one H100.", "the whole cell's rough r²SCAN force constants, by finite differences, in our DFT code, 4 runs (164 atoms): 262 to 307 s each on one H100.", "single points in r²SCAN, HSE06, DD-PBE0, HISS, with the search for lower states, in our DFT code, 4 runs (164 atoms): 202 to 297 s each on one H100."]}